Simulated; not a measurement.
{"material": "amorphous Si₈₉Sc₁₁ oxynitride with 22% N", "family": "silicate, aluminate and oxynitride glasses", "design": {"Al": 0, "Mg": 0, "Sr": 0, "La": 0, "Y": 0, "Sc": 11, "Ta": 0, "Ti": 0, "nitrogen": 22}, "nominal_atomic_percent": {"Si": 32.34, "Sc": 4.0, "O": 49.66, "N": 14.01}, "method": "One small cell of this glass, which a learned potential quenched from the melt. r²SCAN in the DFT code relaxed the atoms without spin, in a cell whose volume the potential had set, and HSE06 was run on the result. A gap lies between a cell's highest filled and lowest empty levels at Γ, so tail and defect states count. The formation energy is from the elements' crystals and O₂ and N₂ molecules, with no correction. The quench is many orders of magnitude faster than any real melt's, and the glass has no hydrogen or pores, so a deposited film may be denser or lighter. This composition may crystallise, unmix or lose nitrogen when it is really melted.", "check_against_measurements": "None of these values has been checked against measurements.", "atoms_in_the_cell": {"N": 11, "O": 40, "Sc": 3, "Si": 26}, "shows_crystalline_order": false, "formation_energy_ev_per_atom": -2.473, "r2scan_gap_ev": 4.428, "hse06_gap_ev": 5.423, "relaxation": {"converged": true, "steps": 16, "energy_change_ev": -0.299, "largest_force_left_ev_per_angstrom": 0.028}, "structure_from_the_learned_potential": {"cubic_cell_side_angstrom": 10.26, "positions_angstrom": {"N": [[4.858, 1.496, 7.081], [5.502, 0.253, 4.707], [8.368, 10.152, 4.292], [4.088, 7.993, 1.197], [4.298, 1.925, 2.126], [5.913, 4.239, 2.334], [3.107, 1.373, 9.522], [2.283, 7.293, 3.31], [0.151, 0.738, 5.39], [0.301, 0.573, 10.111], [4.26, 2.612, 4.496]], "O": [[8.77, 4.165, 1.506], [1.679, 9.136, 1.356], [8.301, 4.787, 3.936], [5.897, 7.832, 8.531], [10.254, 8.222, 4.544], [10.258, 4.684, 9.641], [3.228, 4.604, 2.951], [9.135, 1.165, 7.748], [6.317, 3.602, 6.026], [3.379, 7.407, 8.689], [3.916, 3.609, 7.414], [6.913, 8.077, 0.465], [1.309, 1.733, 7.725], [9.645, 8.811, 6.944], [5.123, 2.593, 9.767], [3.388, 9.899, 3.228], [8.661, 2.465, 9.921], [9.381, 2.617, 3.59], [0.628, 4.792, 2.754], [8.014, 10.109, 9.608], [0.538, 6.976, 8.331], [4.882, 6.79, 6.393], [6.256, 9.258, 2.563], [9.323, 6.921, 0.163], [1.637, 9.464, 8.337], [1.406, 5.749, 4.928], [4.267, 9.228, 6.934], [4.301, 5.521, 0.002], [5.251, 0.022, 0.404], [7.546, 4.762, 9.518], [7.566, 6.25, 6.49], [0.221, 0.634, 2.595], [9.232, 8.917, 1.613], [5.997, 5.878, 4.315], [7.695, 6.594, 2.311], [1.862, 7.982, 6.241], [1.825, 6.49, 0.307], [6.81, 8.166, 4.931], [6.857, 9.868, 6.949], [9.721, 3.28, 6.357]], "Sc": [[8.086, 4.368, 6.097], [7.598, 8.71, 8.319], [5.842, 4.444, 0.211]], "Si": [[9.45, 4.079, 2.947], [6.768, 9.545, 4.083], [6.923, 5.37, 3.105], [0.912, 8.302, 7.518], [4.569, 7.798, 7.649], [3.425, 6.855, 10.238], [9.615, 1.061, 3.878], [1.612, 0.701, 8.981], [1.39, 7.399, 4.802], [8.832, 4.039, 10.139], [6.315, 6.788, 5.615], [5.61, 8.857, 1.118], [0.416, 6.259, 9.779], [1.975, 5.525, 3.381], [4.376, 1.382, 0.491], [5.404, 0.043, 6.446], [9.053, 1.02, 9.362], [4.123, 2.277, 8.387], [10.246, 1.81, 6.746], [8.305, 7.64, 1.213], [4.308, 0.987, 3.669], [2.876, 8.593, 2.325], [0.257, 9.906, 1.318], [4.474, 3.503, 2.986], [4.854, 2.934, 6.117], [9.564, 9.453, 5.39]]}}, "structure_relaxed_by_dft": {"cubic_cell_side_angstrom": 10.26, "positions_angstrom": {"N": [[4.557, 1.472, 6.996], [5.492, 0.303, 4.661], [8.371, 10.155, 4.329], [4.068, 8.013, 1.23], [4.277, 1.955, 2.111], [5.861, 4.254, 2.304], [3.074, 1.319, 9.56], [2.282, 7.294, 3.325], [0.187, 0.634, 5.448], [0.248, 0.6, 10.209], [4.141, 2.635, 4.471]], "O": [[8.921, 3.692, 1.494], [1.61, 9.142, 1.427], [8.242, 4.709, 3.806], [6.262, 7.928, 8.263], [10.235, 8.165, 4.482], [0.041, 4.788, 9.761], [3.181, 4.621, 2.926], [9.226, 0.767, 7.834], [6.175, 3.546, 5.996], [3.662, 7.483, 8.724], [3.859, 3.65, 7.47], [6.853, 8.087, 0.475], [1.268, 1.716, 7.821], [9.607, 8.69, 6.893], [5.091, 2.533, 9.713], [3.362, 9.926, 3.214], [8.756, 2.646, 9.462], [9.524, 2.672, 3.847], [0.582, 4.865, 2.732], [7.87, 0.077, 9.816], [0.64, 6.902, 8.237], [5.011, 6.659, 6.434], [6.261, 9.111, 2.666], [9.382, 7.116, 0.035], [1.544, 9.425, 8.405], [1.401, 5.747, 4.932], [4.396, 9.134, 6.834], [4.302, 5.528, 0.038], [5.228, 0.019, 0.513], [7.569, 4.897, 9.845], [7.662, 6.007, 6.29], [0.174, 0.678, 2.643], [9.161, 8.926, 1.68], [6.034, 6.066, 4.165], [7.805, 6.473, 2.139], [1.85, 8.055, 6.193], [1.877, 6.604, 0.242], [6.87, 8.245, 5.16], [6.823, 0.043, 6.953], [9.552, 3.065, 6.545]], "Sc": [[8.016, 4.137, 5.917], [7.721, 9.181, 8.187], [5.799, 4.383, 0.197]], "Si": [[9.485, 4.011, 2.944], [6.764, 9.531, 4.153], [6.91, 5.391, 3.01], [0.903, 8.288, 7.482], [4.815, 7.776, 7.614], [3.492, 6.898, 10.237], [9.641, 1.072, 3.98], [1.557, 0.671, 9.062], [1.383, 7.39, 4.795], [8.897, 4.072, 10.17], [6.41, 6.733, 5.599], [5.604, 8.85, 1.201], [0.456, 6.35, 9.743], [1.949, 5.545, 3.374], [4.361, 1.376, 0.495], [5.33, 0.122, 6.393], [9.035, 1.073, 9.435], [3.993, 2.257, 8.376], [10.206, 1.644, 6.841], [8.292, 7.659, 1.122], [4.272, 1.023, 3.643], [2.853, 8.603, 2.342], [0.19, 9.912, 1.398], [4.423, 3.525, 2.968], [4.689, 2.945, 6.113], [9.567, 9.376, 5.358]]}}, "run_times": ["a learned potential's quench at 7 K/ps in LAMMPS, 4 melts to a run, 4 runs (399 to 402 atoms): 3,281 to 4,674 s each on 4 vCPUs (AMD EPYC, Intel Xeon).", "a learned potential's quench of 6 small cells in LAMMPS (80 atoms): 253 s on 4 vCPUs (AMD EPYC).", "r²SCAN relaxation, 6 runs (77 to 82 atoms): 38 to 98 s each on 16 vCPUs (AMD EPYC, Intel Xeon).", "r²SCAN single point, 6 runs (77 to 82 atoms): 6 to 11 s each on 16 vCPUs (AMD EPYC, Intel Xeon).", "HSE06 single point, 6 runs (77 to 82 atoms): 12 to 51 s each on 16 vCPUs (AMD EPYC, Intel Xeon)."]}